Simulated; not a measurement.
{"material": "Cmc2₁ Bi₂SiO₅(110) on Pnma GdScO₃(100)", "family": "junctions of semiconductors and insulators", "design": {"substrate": "GdScO3", "film": "Bi2SiO5", "fit": 1}, "method": "One abrupt interface between two stoichiometric slabs in vacuum, at 0 K, with the film strained to the substrate. Indices are on the axes of each space group's standard setting. Each crystal was relaxed beforehand in r²SCAN+rVV10 in VASP. The learned potential PET-MAD ranked its faces and endings, and with D3 chose the arrangement, and but for magnetic metals and some other magnets set the film's thinning and inner displacements and each slab's far face, which DFT holds as they are. r²SCAN+rVV10 in our DFT code (PAW, 480 eV, dipole correction) relaxed up to 6 Å on each side of the interface, and the same atoms of each slab alone, for up to three pairs of endings. The values are those of the pair with the highest work of separation less the cost of its two cuts, which is the potential's less what the bare slabs gain in DFT. Band edges are those of the unstrained bulk crystals in HSE06, plus any spin–orbit shift, lined up by the atoms' potentials in each slab's middle, and followed to the interface along any field there. The spin–orbit shifts of Bi₂SiO₅ are HSE06's own, on that build. They're how far the whole zone's edges move, against the mean potential, when the coupling is turned on. The spin–orbit shifts of GdScO₃ are from r²SCAN in VASP.", "check_against_measurements": {"summary": "The valence offsets were compared with published measurements on 103 pairs, whatever face was measured, and the conduction offsets on 40, many of them derived from measured gaps. They were 0.91 and 0.93 eV off (root mean square). Half of the valence offsets were within 0.38 eV, but 19 missed by over 1 eV, and the worst by 3.9 eV. Sorted afterwards, those with a face that is said to be made neutral by a partly filled plane, or with a warning of a field, did no better than predicting no change, and those with a gap of over 6 eV were about 1.2 eV off. The work and the dipole are unchecked. About a fifth of the library was added after this comparison: most of its magnets, ordered alloys and semimetals, every crystal of over 24 atoms, and those with Pr, Nd or a noble gas.", "properties": {"valence offset": {"bar": "missed, with a mean error in a change of 0.92 eV, against a bar of 0.35 and 1.76 for predicting no change", "least_change_taken_as_resolved": "0.95 eV"}, "conduction offset": {"bar": "missed, with a mean error in a change of 0.70 eV, against a bar of 0.35 and 1.42 for predicting no change", "least_change_taken_as_resolved": "0.95 eV"}}}, "known_limit": "Where our DFT code holds a lanthanide's 4f shell in the core, it uses pslibrary's PAW files with an added f projector. That projector was set by agreement with VASP, so a repeat in VASP isn't wholly independent. Our DFT code often warns that a k-mesh, which is shifted off Γ, lacks the crystal's symmetry. For 107 bulk crystals with that warning, the HSE06 gaps were within 0.1 eV of VASP's. Its effect on the slabs is untested.", "warnings": ["The 4f electrons of Gd are held in the core, as for a trivalent atom, by pslibrary's PAW files with an added f projector that was set by agreement with VASP.", "Nothing tests how far the two crystals would react in time, or whether this interface could be grown. Other faces, endings or oxygen contents can give very different values."], "caution": "Some of these results are doubtful; see the notes after them.", "substrate": {"formula": "GdScO3", "space_group": "Pnma", "lattice_lengths_A": [5.74, 7.91, 5.451], "face": "(100)", "cells_in_the_ending": 1, "outer_planes_before_relaxing": "O₂, GdO at 0.8 Å, Sc₂O at 1.2 Å, Gd at 1.5 Å", "on_the_relaxed_bare_face": "each element's outermost atom lies at a depth of 0.0 Å for O, 0.7 Å for Gd and 0.9 Å for Sc", "hse06_gap_eV": 6.28, "r2scan_rvv10_gap_without_spin_orbit_coupling_eV": 5.03, "spin_orbit_coupling_included": true, "bare_ionisation_energy_eV": 7.05, "bare_electron_affinity_eV": 0.77}, "film": {"formula": "Bi2SiO5", "space_group": "Cmc2_1", "lattice_lengths_A": [15.134, 5.467, 5.31], "face": "(110)", "cells_in_the_ending": 1, "outer_planes_before_relaxing": "BiO, O₃ at 1.0 Å, Si at 1.4 Å, Bi at 1.7 Å", "on_the_relaxed_bare_face": "each element's outermost atom lies at a depth of 0.0 Å for Bi, 0.5 Å for O and 1.8 Å for Si", "note": "The lattice lengths are the unstrained crystal's, and the bare levels the strained film's.", "hse06_gap_eV": 3.65, "r2scan_rvv10_gap_without_spin_orbit_coupling_eV": 3.26, "spin_orbit_coupling_included": true, "bare_ionisation_energy_eV": 6.02, "bare_electron_affinity_eV": 2.38}, "fit": "1 cell of Bi₂SiO₅(110) on 1 of GdScO₃(100), with [001] along [001], in 43.1 Å² and 134 atoms; the film is strained by +2.7% and −1.7% in the plane and +0.2% along its normal", "values": {"valence_offset_eV": 0.3, "conduction_offset_eV": -2.33, "work_of_separation_J_per_m2": 1.47, "shortest_distance_across_A": 2.08, "interface_dipole_eV": -0.72, "alignment": "straddling (type I), with the lower conduction edge in Bi₂SiO₅ and the higher valence edge in Bi₂SiO₅"}, "standard_errors": {}, "definitions": {"valence_offset_eV": "The film's valence edge less the substrate's.", "conduction_offset_eV": "The film's conduction edge less the substrate's.", "work_of_separation_J_per_m2": "The energy to part the interface into two relaxed slabs, with the film still strained.", "shortest_distance_across_A": "The shortest distance between an atom of the substrate and one of the film.", "interface_dipole_eV": "How far joining raises the film's levels against the substrate's, from where a common vacuum level puts them."}, "search": ["the learned potential PET-MAD, with D3's dispersion, relaxed 32 placings, and has a work of separation of 1.53 J/m² for this one", "GdScO₃ ends, before relaxing and in one cell of its face, in O₂, GdO at 0.8 Å, Sc₂O at 1.2 Å, Gd at 1.5 Å", "Bi₂SiO₅ ends, before relaxing and in one cell of its face, in BiO, O₃ at 1.0 Å, Si at 1.4 Å, Bi at 1.7 Å", "the potential has no spin, and was given Y in place of Gd"], "other_endings": [], "bonding": "shortest distance across 2.08 Å (Bi–O, the film's atom first); contacts within 1.17 times their covalent radii and 0.7 Å of both atoms' shortest: Bi–O 4.6 per nm² at 2.08–2.21 Å, O–Sc 4.6 per nm² at 2.25–2.26 Å, O–Gd 2.3 per nm² at 2.28 Å", "structure": {"cell_A": [[5.451, 0.0, 0.0], [0.0, 7.91, 0.0], [0.0, 0.0, 53.76]], "symbols": "O O Gd O Sc Sc O Gd O O O O Gd O Sc Sc O Gd O O O O Gd O Sc Sc O Gd O O O O Gd O Sc Sc O Gd O O O O Gd O Sc Sc O Gd O O O O Gd O Sc Sc O Gd O O O O Gd O Sc Sc O Gd O O Bi O O O O Si Bi O O Bi Si O O O O Bi Bi O O O O Si Bi O O Bi Si O O O O Bi Bi O O O O Si Bi O O Bi Si O O O O Bi Bi O O O O Si Bi O O Bi Si O O O O Bi", "substrate_atoms": 70, "positions_from_the_learned_potential_A": [[3.46, 3.82, 6.94], [3.46, 0.14, 6.94], [2.82, 5.93, 7.62], [0.58, 1.98, 7.38], [5.28, 0.12, 7.79], [5.28, 3.84, 7.79], [4.93, 5.93, 7.95], [2.66, 1.98, 7.93], [1.58, 4.5, 8.88], [1.58, 7.36, 8.88], [4.43, 3.44, 9.53], [4.43, 0.51, 9.53], [0.15, 5.93, 10.21], [2.0, 1.98, 10.2], [2.69, 0.02, 10.56], [2.69, 3.94, 10.56], [3.4, 5.93, 10.8], [5.34, 1.98, 10.95], [1.07, 4.5, 11.71], [1.07, 7.37, 11.71], [3.77, 3.44, 12.3], [3.77, 0.51, 12.3], [2.63, 5.93, 13.06], [0.68, 1.98, 13.11], [0.0, 0.0, 13.41], [0.0, 3.95, 13.41], [4.77, 5.93, 13.71], [2.83, 1.98, 13.77], [1.68, 4.47, 14.53], [1.68, 7.4, 14.53], [4.41, 3.44, 15.17], [4.41, 0.51, 15.17], [0.1, 5.93, 15.93], [2.05, 1.98, 15.98], [2.73, 0.0, 16.28], [2.73, 3.95, 16.28], [3.41, 5.93, 16.58], [5.35, 1.98, 16.64], [1.04, 4.47, 17.4], [1.04, 7.4, 17.4], [3.77, 3.44, 18.04], [3.77, 0.51, 18.04], [2.63, 5.93, 18.8], [0.68, 1.98, 18.86], [0.0, 0.0, 19.15], [0.0, 3.95, 19.15], [4.77, 5.93, 19.45], [2.83, 1.98, 19.51], [1.68, 4.47, 20.27], [1.68, 7.4, 20.27], [4.38, 3.37, 20.84], [4.41, 0.55, 20.86], [0.12, 5.96, 21.76], [2.07, 1.97, 21.83], [2.75, 7.89, 21.93], [2.75, 3.97, 21.95], [3.4, 5.93, 22.2], [5.32, 1.97, 22.38], [1.09, 4.45, 23.1], [1.13, 7.44, 23.15], [3.9, 3.43, 23.62], [3.88, 0.43, 23.66], [2.68, 6.02, 24.36], [0.47, 1.96, 24.6], [5.45, 7.84, 25.07], [0.01, 4.05, 24.92], [4.82, 5.95, 24.73], [2.61, 1.92, 24.64], [2.03, 4.19, 25.54], [1.98, 7.67, 25.76], [0.41, 2.28, 46.82], [2.01, 0.94, 46.33], [1.55, 3.88, 46.27], [4.71, 3.01, 45.24], [2.13, 6.31, 45.21], [2.24, 7.88, 45.05], [0.25, 5.09, 45.04], [3.77, 0.27, 44.44], [1.06, 0.5, 43.99], [2.93, 2.9, 43.73], [5.01, 0.49, 43.34], [4.68, 1.91, 42.67], [1.19, 4.46, 43.24], [3.95, 4.6, 43.02], [4.95, 7.19, 42.29], [2.73, 6.29, 42.11], [0.0, 3.84, 41.51], [2.26, 2.71, 41.4], [1.21, 5.52, 40.6], [3.93, 5.57, 40.47], [2.27, 0.14, 40.43], [2.38, 1.71, 40.14], [5.43, 7.12, 39.84], [3.81, 2.0, 39.35], [1.09, 2.08, 39.14], [2.7, 4.87, 38.65], [5.11, 2.36, 38.35], [4.99, 3.94, 38.07], [1.21, 6.42, 38.01], [3.94, 6.47, 37.89], [4.99, 1.37, 37.09], [2.7, 0.26, 36.94], [5.43, 5.65, 36.4], [2.26, 4.53, 36.25], [1.21, 7.34, 35.45], [3.93, 7.4, 35.32], [2.27, 1.96, 35.27], [2.38, 3.54, 34.99], [5.43, 1.03, 34.69], [3.81, 3.82, 34.2], [1.09, 3.9, 33.99], [2.7, 6.69, 33.5], [5.11, 4.19, 33.19], [4.99, 5.76, 32.92], [1.21, 0.34, 32.86], [3.94, 0.39, 32.74], [5.0, 3.2, 31.93], [2.74, 2.02, 31.7], [5.43, 7.46, 31.26], [2.23, 6.5, 31.11], [1.16, 1.23, 30.35], [3.88, 1.34, 29.97], [2.21, 3.96, 30.15], [2.35, 5.53, 29.86], [0.01, 2.8, 29.59], [3.79, 5.84, 29.07], [1.07, 5.93, 28.81], [2.59, 0.38, 27.8], [5.07, 5.92, 27.96], [4.89, 7.32, 27.18], [1.2, 2.1, 27.77], [3.62, 1.93, 26.65], [5.03, 4.56, 27.08], [2.68, 3.68, 27.46]], "relaxed_positions_A": [[3.46, 3.82, 6.94], [3.46, 0.14, 6.94], [2.82, 5.93, 7.62], [0.58, 1.98, 7.38], [5.28, 0.12, 7.79], [5.28, 3.84, 7.79], [4.93, 5.93, 7.95], [2.66, 1.98, 7.93], [1.58, 4.5, 8.88], [1.58, 7.36, 8.88], [4.43, 3.44, 9.53], [4.43, 0.51, 9.53], [0.15, 5.93, 10.21], [2.0, 1.98, 10.2], [2.69, 0.02, 10.56], [2.69, 3.94, 10.56], [3.4, 5.93, 10.8], [5.34, 1.98, 10.95], [1.07, 4.5, 11.71], [1.07, 7.37, 11.71], [3.77, 3.44, 12.3], [3.77, 0.51, 12.3], [2.63, 5.93, 13.06], [0.68, 1.98, 13.11], [0.0, 0.0, 13.41], [0.0, 3.95, 13.41], [4.77, 5.93, 13.71], [2.83, 1.98, 13.77], [1.68, 4.47, 14.53], [1.68, 7.4, 14.53], [4.41, 3.44, 15.17], [4.41, 0.51, 15.17], [0.1, 5.93, 15.93], [2.05, 1.98, 15.98], [2.73, 0.0, 16.28], [2.73, 3.95, 16.28], [3.41, 5.93, 16.58], [5.35, 1.98, 16.64], [1.04, 4.47, 17.4], [1.04, 7.4, 17.4], [3.77, 3.44, 18.04], [3.77, 0.51, 18.04], [2.63, 5.93, 18.8], [0.68, 1.98, 18.86], [0.0, 0.0, 19.15], [0.0, 3.95, 19.15], [4.77, 5.93, 19.45], [2.83, 1.98, 19.51], [1.68, 4.47, 20.27], [1.68, 7.4, 20.27], [4.4, 3.39, 20.85], [4.41, 0.53, 20.87], [0.12, 5.96, 21.76], [2.1, 1.97, 21.88], [2.76, 7.89, 21.94], [2.76, 3.97, 21.96], [3.37, 5.93, 22.19], [5.33, 1.96, 22.41], [1.11, 4.43, 23.13], [1.14, 7.48, 23.19], [3.9, 3.47, 23.65], [3.89, 0.4, 23.68], [2.68, 6.01, 24.38], [0.43, 1.97, 24.67], [5.45, 7.84, 25.11], [0.01, 4.05, 24.95], [4.87, 5.95, 24.73], [2.61, 1.92, 24.67], [2.03, 4.17, 25.59], [1.98, 7.68, 25.81], [0.4, 2.28, 46.85], [1.99, 0.94, 46.36], [1.53, 3.87, 46.3], [4.7, 3.0, 45.27], [2.11, 6.31, 45.24], [2.23, 7.88, 45.08], [0.23, 5.09, 45.07], [3.75, 0.27, 44.47], [1.05, 0.5, 44.02], [2.91, 2.9, 43.75], [5.0, 0.49, 43.37], [4.66, 1.9, 42.69], [1.18, 4.46, 43.27], [3.93, 4.6, 43.05], [4.94, 7.19, 42.32], [2.72, 6.29, 42.14], [-0.01, 3.84, 41.53], [2.25, 2.7, 41.43], [1.2, 5.51, 40.63], [3.92, 5.57, 40.5], [2.26, 0.14, 40.46], [2.36, 1.71, 40.17], [5.42, 7.12, 39.87], [3.8, 2.0, 39.38], [1.07, 2.07, 39.17], [2.69, 4.87, 38.68], [5.09, 2.36, 38.38], [4.98, 3.94, 38.1], [1.19, 6.42, 38.04], [3.92, 6.47, 37.92], [4.97, 1.37, 37.12], [2.69, 0.26, 36.96], [5.41, 5.65, 36.43], [2.25, 4.53, 36.28], [1.2, 7.34, 35.48], [3.92, 7.4, 35.35], [2.26, 1.96, 35.3], [2.36, 3.54, 35.02], [5.42, 1.03, 34.71], [3.8, 3.82, 34.23], [1.07, 3.9, 34.01], [2.69, 6.69, 33.53], [5.09, 4.19, 33.22], [4.98, 5.76, 32.95], [1.19, 0.33, 32.89], [3.92, 0.38, 32.77], [4.99, 3.19, 31.97], [2.71, 2.01, 31.74], [5.4, 7.47, 31.29], [2.22, 6.5, 31.15], [1.14, 1.24, 30.39], [3.87, 1.33, 30.03], [2.19, 3.95, 30.2], [2.33, 5.52, 29.9], [-0.02, 2.8, 29.63], [3.77, 5.82, 29.11], [1.04, 5.92, 28.86], [2.56, 0.39, 27.85], [5.05, 5.91, 27.99], [4.86, 7.31, 27.21], [1.18, 2.1, 27.82], [3.61, 1.93, 26.72], [5.0, 4.56, 27.1], [2.65, 3.67, 27.51]], "largest_force_eV_per_A": 0.033}, "notes_on_the_results": {"warnings": ["The comparison with measurements had no search of the whole zone, and took every spin–orbit shift from r²SCAN, so it doesn't test how the edges of Bi₂SiO₅ are found here."]}, "run_times": ["structure search with the learned potential PET-MAD and D3 (134 atoms): 697 s on 16 vCPUs (AMD EPYC).", "r²SCAN+rVV10 potentials and edges of a bulk crystal in our DFT code (20 atoms): 10 s on 16 vCPUs (AMD EPYC).", "HSE06 band edges of a bulk crystal in our DFT code (20 atoms): 62 s on 60 vCPUs (AMD EPYC).", "r²SCAN+rVV10 potentials and edges of a bulk crystal in our DFT code (16 atoms): 6 s on 16 vCPUs (AMD EPYC).", "HSE06 band edges of a bulk crystal in our DFT code (16 atoms): 21 s on 16 vCPUs (AMD EPYC).", "r²SCAN+rVV10 relaxation of a slab in our DFT code, 2 runs (70 to 134 atoms): 115 to 1,263 s each on 16 vCPUs (AMD EPYC, Intel Xeon).", "r²SCAN+rVV10 single point of a slab in our DFT code, 2 runs (70 to 134 atoms): 70 to 565 s each on 16 vCPUs (AMD EPYC, Intel Xeon).", "r²SCAN+rVV10 relaxation of a slab in our DFT code (64 atoms): 53 s on 16 vCPUs (Intel Xeon).", "r²SCAN+rVV10 single point of a slab in our DFT code (64 atoms): 37 s on 16 vCPUs (AMD EPYC).", "HSE06 band edges of GdScO₃, at listed points and over the zone, in our DFT code (20 atoms): 14 s on 16 vCPUs (AMD EPYC).", "HSE06 band edges of Bi₂SiO₅, at listed points and over the zone, in our DFT code (16 atoms): 19 s on 16 vCPUs (AMD EPYC).", "HSE06 band edges of Bi₂SiO₅ over the zone, without and with spin–orbit coupling, each started from r²SCAN, in our DFT code (16 atoms): 125 s on 16 vCPUs (Intel Xeon)."]}